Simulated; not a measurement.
{"property": "nucleation of a metal on a surface: a small cluster, flat against heaped", "metal": "Rh", "atoms": 6, "substrate": "bare AlN(10-10)", "series": ["Rh clusters on bare AlN(10-10), by the number of atoms", "Clusters of 6 atoms on bare AlN(10-10), by the metal", "Clusters of 6 Rh atoms, by the substrate"], "slab": "The slab was cut from the bulk crystal, with 4 bilayers and a bare, relaxed back. The lowest 2 are held. Its cell has 96 atoms.", "method": "Plane-wave PAW DFT, with a dipole correction, a 2×2 k-mesh and 0.03 eV of Gaussian smearing, from which the energies are extrapolated to none. r²SCAN+rVV10 (cutoff 510 eV) chose the structures. PBEsol (510 eV) and rev-vdW-DF2 (510 eV) relaxed those again wherever they give a value, with no wider search. All are on r²SCAN+rVV10's lattice. HSE06+D3(BJ) (510 eV) gives single points on r²SCAN+rVV10's structures. In the DFT code each final energy had a search for lower electronic states with collinear spins, which doesn't try every magnetic order. There is no spin–orbit, zero-point or thermal term, and no vibrations were calculated. The free atom is in each method's lowest state, which needn't be the real atom's.", "search": "The learned potentials PET-MAD-S v1.6.0 and PET-OMat-S v1.0.0 (with D3) and a third one relaxed 530 random, grown and altered starts, and any that split or came within 4.3 Å of its periodic image was dropped. r²SCAN+rVV10 at 450 eV on a 1×1 k-mesh shifted off Γ began to relax 23 of their low structures, and went on with 5, of which 3 had the full settings. A potential also chose some of the relaxations' steps, but every structure here ends on DFT's own forces (at most 0.06 eV/Å, or 0.08 in the other relaxed methods).", "definitions": "A cluster is heaped if an atom sits on top of others, or stands over 1.2 Å above one and clearly further from the slab, so an upright one counts. Any other is called flat, and can be tilted, puckered or even three-dimensional. Either may be a saddle. One under which a bond of the slab has parted counts apart, as reacted. Reactions, alloying and defects weren't searched for. But for their difference, the energies are of the lower of flat and heaped, and a positive binding is a gain.", "known_errors": "This method missed our own marks against measurements. In r²SCAN+rVV10, dimers' binding on metals had a median error of 47% (0.09 eV; always guessing the measured median gives 34%), too strong in 6 of 14, with the right sign in 10 of 11 changes over 0.1 eV. Lone atoms' binding, nearly all on metals, had a median error of 26% (0.53 eV; always guessing the measured median gives 15%), too strong in 21 of 26, with the right sign in 48 of 62 changes over 0.1 eV. Whether the flat cluster of six is the lower gave the observed wetting in 50 of 59 pairs, and wrongly said 'wets' in 9 and 'does not wet' in 0, while guessing that metals alone are wetted gets 50. No nitride, silica or passivated face was among these. A search of twice the effort from another seed, on 25 random pairs of this sort, ended over 0.1 eV lower for 8 of 129 structures and as much higher for 1 (by at most 1.2 eV, or 11% of that one's binding against free atoms). It found 6 forms that the first hadn't, and missed 3. With a denser mesh (and a metal one layer thicker) or a wider sheet, the binding per atom of 12 clusters of four against free atoms moved by at most 0.09 eV (2%). Heaped less flat moved by at most 0.11 eV (10% of its mean size), but for one case whose new search missed the lowest heap, by 2.0 eV.", "doubts": ["Some of these results are doubtful; see the notes after them."], "note": "Its flat form's atoms differ in height by 0.9 Å, so that form isn't a level layer.", "energies_eV": {"heaped less flat, for the whole cluster (positive if flat is lower)": {"r²SCAN+rVV10": 0.39, "PBEsol": 0.26, "rev-vdW-DF2": 0.34, "HSE06+D3(BJ)": 0.23}, "binding per atom, against lone adatoms": {"r²SCAN+rVV10": 0.97, "PBEsol": 1.04, "rev-vdW-DF2": 1.02, "HSE06+D3(BJ)": 0.65}, "binding of the last atom, against a lone adatom": {"r²SCAN+rVV10": 1.24, "PBEsol": 1.56, "rev-vdW-DF2": 1.48}, "energy per atom over the bulk metal": {"r²SCAN+rVV10": 1.45, "PBEsol": 1.55, "rev-vdW-DF2": 1.41}, "binding per atom, against free atoms": {"r²SCAN+rVV10": 4.34, "PBEsol": 5.12, "rev-vdW-DF2": 4.7, "HSE06+D3(BJ)": 3.84}, "binding against two clusters, of 4 and 2 atoms": {"r²SCAN+rVV10": 1.98, "PBEsol": 1.99, "rev-vdW-DF2": 1.69, "HSE06+D3(BJ)": 1.22}, "binding against two clusters, of 3 and 3 atoms": {"r²SCAN+rVV10": 1.97, "PBEsol": 1.8, "rev-vdW-DF2": 1.57}}, "agreement_on_the_sign": {"heaped less flat, for the whole cluster (positive if flat is lower)": "all 4 methods agree", "binding per atom, against lone adatoms": "all 4 methods agree"}, "structures_in_r²SCAN+rVV10": {"surface_cell_ang": [[10.56, 0.0], [-4.69, 8.77]], "flat": {"shape": "three-dimensional", "raised_atoms": 0, "distances_between_neighbours_ang": [2.39, 2.39, 2.39, 2.45, 2.45, 2.61, 2.61], "each_atom's_nearest_in_the_slab_ang": ["Al 2.50", "Al 2.50", "N 2.05", "N 1.98", "N 1.98", "N 2.05"], "heights_over_the_clean_slab's_highest_atom_but_H_ang": [2.55, 2.55, 1.73, 1.64, 1.64, 1.73], "largest_move_of_a_slab_atom_but_H_ang": 0.36, "bader_charge_e": -1.3, "atoms'_Hirshfeld_moments_muB": [1.0, 1.0, 0.7, 0.2, 0.2, 0.7], "moment_of_the_cell_muB": 4.0, "highest_filled_and_lowest_empty_level_on_the_mesh_from_the_vacuum_eV": [-4.46, -4.08], "binding_within_the_cluster_lifted_off_and_frozen_eV": 14.72, "binding_of_that_frozen_cluster_to_the_slab_eV": 11.3, "distance_to_its_periodic_image_ang": 5.2, "atoms_from_its_middle_ang": ["Rh -1.03 -0.60 0.58", "Rh 1.08 0.52 0.58", "Rh 0.05 -2.64 -0.24", "Rh -2.18 1.55 -0.33", "Rh -0.08 2.68 -0.33", "Rh 2.16 -1.51 -0.24"], "nearest_slab_atoms_ang": ["N -2.08 0.64 -2.09", "N 0.62 2.09 -2.09", "N 3.02 -2.36 -1.90", "N 0.29 -3.82 -1.90", "Al 1.47 0.40 -1.89", "Al -1.15 -1.00 -1.89", "Al -0.80 4.73 -1.90", "Al -3.49 3.29 -1.90", "Al 1.34 -2.51 -2.79", "Al -1.02 1.92 -2.92", "Al 1.77 3.38 -2.79", "Al -3.79 0.41 -2.80", "Al 4.09 -1.05 -2.74", "Al -1.40 -3.98 -2.74", "N 0.44 -0.83 -2.88", "N -1.91 3.58 -2.88"]}, "heaped": {"shape": "three-dimensional", "raised_atoms": 1, "distances_between_neighbours_ang": [2.46, 2.46, 2.5, 2.5, 2.51, 2.53, 2.56, 2.62, 2.62], "each_atom's_nearest_in_the_slab_ang": ["Al 3.98", "N 2.20, Al 2.52", "N 2.24, Al 2.37", "N 2.15, Al 2.46", "N 2.06", "N 2.17, Al 2.36"], "heights_over_the_clean_slab's_highest_atom_but_H_ang": [3.59, 1.76, 2.05, 1.64, 1.66, 2.0], "largest_move_of_a_slab_atom_but_H_ang": 0.34, "bader_charge_e": -1.01, "atoms'_Hirshfeld_moments_muB": [1.0, 0.6, 0.9, 0.5, -0.1, 1.0], "moment_of_the_cell_muB": 4.0, "highest_filled_and_lowest_empty_level_on_the_mesh_from_the_vacuum_eV": [-4.2, -3.86], "binding_within_the_cluster_lifted_off_and_frozen_eV": 14.71, "binding_of_that_frozen_cluster_to_the_slab_eV": 10.91, "distance_to_its_periodic_image_ang": 4.9, "atoms_from_its_middle_ang": ["Rh 0.45 0.39 1.47", "Rh 2.15 -0.04 -0.36", "Rh 0.94 2.26 -0.06", "Rh -0.07 -1.19 -0.48", "Rh -2.20 -2.52 -0.46", "Rh -1.28 1.11 -0.12"], "nearest_slab_atoms_ang": ["N -2.14 -3.88 -2.01", "N 0.58 -2.42 -2.11", "N -1.74 1.92 -2.08", "N 3.30 -0.93 -2.01", "N 1.00 3.36 -2.01", "Al -0.84 0.27 -2.29", "Al 1.86 1.69 -2.17", "Al -3.52 -1.13 -2.02", "Al -1.10 -2.59 -2.93", "Al 1.67 -1.13 -2.93", "N -1.97 -0.95 -3.11", "N 0.79 0.51 -3.14", "Al -3.84 -4.11 -2.82", "Al -0.64 3.17 -2.86"]}}, "states_in_HSE06+D3(BJ)": {"flat": {"moment_of_the_cell_muB": 4.0, "highest_filled_and_lowest_empty_level_on_the_mesh_from_the_vacuum_eV": [-4.81, -3.48]}, "heaped": {"moment_of_the_cell_muB": 4.0, "highest_filled_and_lowest_empty_level_on_the_mesh_from_the_vacuum_eV": [-4.6, -3.38]}, "clean slab": {"band_edges_from_the_vacuum_on_a_2x2_mesh_through_Gamma_eV": [-6.3, -2.43]}, "D3's_part_of_heaped_less_flat_which_can_jump_with_coordination_eV": 0.09}, "lone_adatom": {"binding_against_the_free_atom_eV": {"r²SCAN+rVV10": 3.37, "PBEsol": 4.08, "rev-vdW-DF2": 3.67, "HSE06+D3(BJ)": 3.19}, "in_r²SCAN+rVV10": {"each_atom's_nearest_in_the_slab_ang": ["N 2.22, N 2.22, Al 2.52, Al 2.52"], "heights_over_the_clean_slab's_highest_atom_but_H_ang": [1.53], "largest_move_of_a_slab_atom_but_H_ang": 0.18, "bader_charge_e": -0.31, "atoms'_Hirshfeld_moments_muB": [1.0], "moment_of_the_cell_muB": 1.0, "highest_filled_and_lowest_empty_level_on_the_mesh_from_the_vacuum_eV": [-4.55, -3.13]}}, "free_atom's_unpaired_electrons": {"r²SCAN+rVV10": 3.0, "PBEsol": 3.0, "rev-vdW-DF2": 3.0, "HSE06+D3(BJ)": 3.0}, "bulk_metal_cohesive_energy_eV": {"r²SCAN+rVV10": 5.79, "PBEsol": 6.67, "rev-vdW-DF2": 6.11}, "clean_slab_in_r²SCAN+rVV10": {"band_edges_from_the_vacuum_on_a_2x2_mesh_through_Gamma_eV": [-5.83, -2.68]}, "other_runs": "Those of the lone adatom, the clean slab and the other references are in this pair's record of two atoms, and each smaller cluster's in its own.", "notes_on_the_results": {"doubts": ["With 4, 5 and 6 Rh a learned potential gave a lower structure that came too near its periodic image, such as an endless chain, so a larger cell may hold a lower and longer shape."]}, "run_times": ["relaxations with a learned potential, and not DFT, 5 runs (102 atoms): 1 to 24 s each on one shared H100.", "search for a cluster's structures on the learned potential PET-MAD-S v1.6.0 (102 atoms): 1,052 s on 8 vCPUs (AMD EPYC).", "search for a cluster's structures on the learned potential PET-OMat-S v1.0.0 (102 atoms): 637 s on 8 vCPUs (AMD EPYC).", "r²SCAN+rVV10 points of a first look at a cluster, in the DFT code, 9 runs (102 atoms): 97 to 367 s each on 8 vCPUs (AMD EPYC, Intel Xeon).", "r²SCAN+rVV10 points of a first look at a cluster (first steps chosen on PET-MAD-S v1.6.0, corrected to them), in the DFT code, 8 runs (102 atoms): 100 to 326 s each on 8 vCPUs (AMD EPYC, Intel Xeon).", "r²SCAN+rVV10 points of a first look at a cluster (first steps chosen on PET-OMat-S v1.0.0, corrected to them), in the DFT code, 6 runs (102 atoms): 113 to 331 s each on 8 vCPUs (AMD EPYC, Intel Xeon).", "r²SCAN+rVV10 points that relax a cluster (first steps chosen on PET-OMat-S v1.0.0, corrected to them), in the DFT code, 2 runs (102 atoms): 42 to 119 s each on 8 vCPUs (AMD EPYC).", "r²SCAN+rVV10 points that relax a cluster (first steps chosen on PET-MAD-S v1.6.0, corrected to them), in the DFT code, 3 runs (102 atoms): 41 to 249 s each on 8 vCPUs (AMD EPYC, Intel Xeon).", "r²SCAN+rVV10 points that relax a cluster, with the search for lower states (first steps chosen on PET-OMat-S v1.0.0, corrected to them), in the DFT code (102 atoms): 335 s on 16 vCPUs (AMD EPYC).", "r²SCAN+rVV10 points that relax a cluster, with the search for lower states (first steps chosen on PET-MAD-S v1.6.0, corrected to them), in the DFT code, 2 runs (102 atoms): 403 to 578 s each on 16 vCPUs (AMD EPYC).", "PBEsol points that relax a cluster, with the search for lower states (first steps chosen on PET-OMat-S v1.0.0, corrected to them), in the DFT code (102 atoms): 188 s on 16 vCPUs (AMD EPYC).", "rev-vdW-DF2 points that relax a cluster, with the search for lower states (first steps chosen on PET-OMat-S v1.0.0, corrected to them), in the DFT code (102 atoms): 290 s on 16 vCPUs (AMD EPYC).", "HSE06+D3(BJ) single point of a cluster on its slab, with the search for lower states, in the DFT code, 2 runs (102 atoms): 81 to 160 s each on one H200.", "r²SCAN+rVV10 single points of a cluster lifted off its slab, with the search for lower states, in the DFT code, 2 runs (6 atoms): 1,311 to 1,747 s each on 8 vCPUs (Intel Xeon).", "PBEsol points that relax a cluster, with the search for lower states (first steps chosen on PET-MAD-S v1.6.0, corrected to them), in the DFT code (102 atoms): 271 s on 16 vCPUs (AMD EPYC).", "rev-vdW-DF2 points that relax a cluster, with the search for lower states (first steps chosen on PET-MAD-S v1.6.0, corrected to them), in the DFT code (102 atoms): 285 s on 16 vCPUs (AMD EPYC)."]}